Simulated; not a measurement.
{"property": "binding of a point defect to a dislocation", "host": "W", "host_structure": "bcc", "dislocation": "1/2⟨111⟩ 71° mixed dislocation", "burgers_vector": "1/2⟨111⟩, 2.73 Å long", "line": "⟨111⟩", "glide_plane": "{110}", "defect": "Ir in place of W", "series": ["Substitutes for W, and its vacancy, at the 1/2⟨111⟩ 71° mixed dislocation in W, by defect", "Ir in place of W at the dislocations of W, by dislocation", "Substitutional Ir at the 1/2⟨111⟩ 71° mixed dislocation in bcc elements, by host"], "definition": "The defect's energy in the perfect crystal less that at its best place found at the core, each over the same cell without it, so that a positive value means attraction. The defect is defined by the atoms added and removed, and may take any shape.", "cell": "A periodic cell of 609 atoms, 8.2 Å long along the line, has two straight dislocations of opposite sign. Each lies 22 Å from the nearest other, and the cell was strained to cancel its mean normal stresses across the line, which leaves shear stresses of up to 0.9 GPa. One dislocation takes the defect.", "method": "Plane-wave PAW DFT in our DFT code, at 0 K, with no vibrations or spin–orbit coupling. Every run has a cutoff of 330 eV (the middle of its fade, and below the program's default for many elements), with our DFT code's larger frozen core for W, and Gaussian smearing of 0.25 eV. PBEsol relaxed the structures, at its own lattice. The values in r²SCAN and RPBE are single points on those, scaled to each one's own volume. Each supercell's energy follows our DFT code's search for lower electronic states, magnetic ones included. The reference is a perfect supercell of 216 atoms with the same length along the line. Forces are under 0.02 eV/Å, with the atoms over 11 Å across the line from the defect held, on a 1×1×2 k-mesh that is shifted by a quarter step. Half-shifted meshes of 2×2×8 and 3×3×8 in the two cells, run from the same moments with no new search, change PBEsol's binding by -0.11 eV, which is added to each method's value. They also decide between places within 0.08 eV.", "search": "At the core the learned potential PET-MAD made 31 relaxations, from unlike sites and from random leaps. DFT relaxed 5 structures: the lowest of those and some sites picked for their strain or bonding. The perfect crystal was searched likewise, with 1 in DFT.", "known_errors": "This kind of calculation narrowly missed its check against measurements. r²SCAN gave 9 of 13 bindings within a factor of 1.5 (median error 18%), while H in Al, N in Fe, O in Ta and Ag in Al were 36 to 70% too weak. Differences between like cases had 13 of 16 signs right, but a median error of 53%, where 50% was allowed. That covers only the hosts Al, Fe, Ni, Cu, Ag, Ta and W. In a test with embedded-atom potentials, this cell bound a vacancy 9% more strongly in W and 9% more strongly in Fe than a cell over twice as wide. In 5 DFT repeats, a line at least half as long again changed the binding by 0.015 eV (3%) on average. In 11 random cases, a search twice as wide and from another seed changed none by over 0.03 eV (3%). On nine bindings in Al, Cu, Mo and W, eight of them in smaller cells, r²SCAN in VASP differed by 0.012 eV (2%) on average, and by at most 0.035 eV (9%). On 27 in Al, Nb and Ta it differed by 0.029 eV (4%) on average, and most for Fe, whose moments differed too: by 0.12 eV (14%) in Ta, and by 0.23 eV in Nb, where our DFT code found no binding. In 58 tests of r²SCAN, PBEsol and RPBE on small cells, these settings gave forces within 0.5% of those at 600 eV with the default cores.", "binding_energy_eV": {"PBEsol": 1.28, "r²SCAN": 1.31, "RPBE": 1.22}, "agreement": "All find attraction. They span 0.09 eV, or 7% of their mean size.", "by_place": {"about": "PBEsol's binding at each unlike place that it relaxed, on the relaxations' mesh, plus the finer meshes' change of the best place's binding. So the other rows can be 0.1 eV off.", "columns": ["x from the core's middle (Å)", "y", "the clean site's volume (% over the crystal's)", "nearest atoms", "binding (eV)"], "rows": [[-1.2, -0.5, -3.1, "12 W at 2.49–3.07 Å", 1.28], [1.2, -0.5, -2.9, "12 W at 2.49–3.08 Å", 1.26], [-0.7, 1.8, 13.0, "10 W at 2.59–3.09 Å", 0.96], [0.0, -2.8, -5.1, "14 W at 2.63–3.13 Å", 0.26], [-16.2, 0.2, -0.1, "14 W at 2.75–3.12 Å", -0.04, "between the dislocations"]]}, "structures_in_PBEsol": {"about": "Of the main states. Atoms are given in Å from the guest, with z along the line, and at the core y normal to {110}. The crystal's nearest neighbours are 2.73 Å apart. A Löwdin charge depends on its basis, and suits only a comparison of the two places.", "clean_core": {"atoms_unlike_the_crystal's_by_common_neighbour_analysis_in_2.73_ang_of_line": {"other": 4}}, "at_the_core": {"ang_from_the_core's_middle": 1.3, "side": "the extra half-plane's (compressed)", "clean_site's_Voronoi_volume_percent_over_the_crystal's": -3.1, "nearest_atoms": "12 W at 2.49–3.07 Å", "ang_off_its_site": 0.08, "host_atoms_that_moved_over_0.3_bonds": 0, "Lowdin_charge_e": 0.3, "moment_added_to_the_cell_muB": 0.0, "atoms": ["Ir 0.00 0.00 0.00", "W 2.33 0.12 0.89", "W -2.35 0.23 -0.87", "W -1.26 -2.14 0.95", "W 1.21 -2.21 -0.94", "W 0.03 0.06 2.73", "W 0.02 0.04 -2.74", "W -0.28 2.45 1.28", "W -0.35 2.40 -1.46", "W 2.32 0.09 -1.81", "W -2.32 0.21 1.85", "W -1.25 -2.13 -1.77", "W 1.20 -2.18 1.79", "W 2.91 2.47 -0.29", "W -3.14 2.55 0.22"]}, "in_the_perfect_crystal": {"nearest_atoms": "14 W at 2.75–3.12 Å", "ang_off_its_site": 0.0, "host_atoms_that_moved_over_0.3_bonds": 0, "Lowdin_charge_e": 0.31, "moment_added_to_the_cell_muB": 0.0, "atoms": ["Ir 0.00 0.00 0.00", "W 0.00 0.01 -2.75", "W 0.00 0.00 2.75", "W -1.30 -2.25 0.92", "W -2.60 0.00 -0.92", "W 1.30 -2.25 -0.92", "W 2.60 0.00 0.92", "W 1.30 2.25 -0.92", "W -1.30 2.26 0.92", "W 1.27 -2.20 1.80", "W -1.27 -2.20 -1.80", "W -1.27 2.21 -1.80", "W 2.55 0.00 -1.80", "W -2.55 0.00 1.80", "W 1.27 2.21 1.80"]}}, "run_times": ["PBEsol relaxation of the host alone in the dipole's cell, with a search for lower electronic states, in our DFT code (609 atoms): 134 s on one H200.", "a search of a defect's sites and shapes, with the learned potential PET-MAD, 2 runs (216 to 609 atoms): 47 to 121 s each on 16 vCPUs (Intel Xeon).", "PBEsol relaxation of the defect in the dipole's cell, with a search for lower electronic states, in our DFT code, 5 runs (609 atoms): 123 to 153 s each on one H100.", "PBEsol single point of the host alone in the dipole's cell, on a finer mesh, in our DFT code (609 atoms): 82 s on one H100.", "PBEsol single point of the defect in the dipole's cell, on a finer mesh, in our DFT code, 2 runs (609 atoms): 88 to 93 s each on one H100.", "r²SCAN single point of the defect in the dipole's cell, with a search for lower electronic states, in our DFT code (609 atoms): 193 s on one H100.", "r²SCAN single point of the host alone in the dipole's cell, with a search for lower electronic states, in our DFT code (609 atoms): 190 s on one H200.", "RPBE single point of the defect in the dipole's cell, with a search for lower electronic states, in our DFT code (609 atoms): 107 s on one H100.", "RPBE single point of the host alone in the dipole's cell, with a search for lower electronic states, in our DFT code (609 atoms): 99 s on one H100.", "PBEsol relaxation of the host alone in the perfect supercell, with a search for lower electronic states, in our DFT code (216 atoms): 1,036 s on 8 vCPUs (AMD EPYC).", "PBEsol relaxation of the defect in the perfect supercell, with a search for lower electronic states, in our DFT code (216 atoms): 764 s on 8 vCPUs (AMD EPYC).", "PBEsol single point of the host alone in the perfect supercell, on a finer mesh, in our DFT code (216 atoms): 25 s on one H200.", "PBEsol single point of the defect in the perfect supercell, on a finer mesh, in our DFT code (216 atoms): 24 s on one H100.", "r²SCAN single point of the defect in the perfect supercell, with a search for lower electronic states, in our DFT code (216 atoms): 1,619 s on 8 vCPUs (AMD EPYC).", "r²SCAN single point of the host alone in the perfect supercell, with a search for lower electronic states, in our DFT code (216 atoms): 1,299 s on 8 vCPUs (AMD EPYC).", "RPBE single point of the defect in the perfect supercell, with a search for lower electronic states, in our DFT code (216 atoms): 951 s on 8 vCPUs (AMD EPYC).", "RPBE single point of the host alone in the perfect supercell, with a search for lower electronic states, in our DFT code (216 atoms): 767 s on 8 vCPUs (AMD EPYC)."]}